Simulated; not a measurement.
{"series": "Ordered monolayers: R–PO(OH)₂ → RPO₃H* + ½ H₂; bare Ta(110); 3.72 molecules per nm²", "what_changes": "the tail", "about": "These values are gathered from the members' own records, and the series may have further members that aren't given here. A pair of members is compared in the methods that have both. The methods disagree on it if two put it in opposite orders, each by more than any stated margin, and it's otherwise too close to tell if one is within that margin. Signs are counted likewise. A percentage is null where the mean size is within the margin. Agreement between methods doesn't show that they're right.", "quantities": [{"quantity": "the energy of the equation, per molecule, in eV", "methods_and_checks": ["Plane-wave PAW DFT in VASP 6.6.1, at 0 K with no vibrations. rev-vdW-DF2 relaxed the structures, and r²SCAN+rVV10, optB88-vdW and BEEF-vdW are single points on those. These calculations missed our marks against measured monolayers, as their changes of work function are off by 69 to 87%, mostly too negative, and their energies are unchecked. A second, harder search of 55 random layers found a packing over 0.1 eV lower for 3 of them, by up to 0.3 eV (16%). It moved their changes of work function, which depend strongly on the packing, by about 0.14 eV (12%) on average, and by up to 1.6 eV."], "members": [{"member": "R = ethyl", "rev-vdW-DF2": -3.12, "r²SCAN+rVV10": -3.41, "optB88-vdW": -3.28, "BEEF-vdW": -2.64}, {"member": "R = butyl", "rev-vdW-DF2": -3.35, "r²SCAN+rVV10": -3.63, "optB88-vdW": -3.58, "BEEF-vdW": -2.88}, {"member": "R = 1H,1H,2H,2H-perfluorohexyl", "rev-vdW-DF2": -3.4, "r²SCAN+rVV10": -3.8, "optB88-vdW": -3.8, "BEEF-vdW": -3.16}, {"member": "R = pentafluorophenyl", "rev-vdW-DF2": -3.3, "r²SCAN+rVV10": -3.6, "optB88-vdW": -3.64, "BEEF-vdW": -2.95}, {"member": "R = phenyl", "note": "A ring has leant over, and binds the metal through its own carbons, so its values are unlike an upright layer's, which in BEEF-vdW is often the lower.", "rev-vdW-DF2": -4.05, "r²SCAN+rVV10": -4.51, "optB88-vdW": -4.09, "BEEF-vdW": -3.15}, {"member": "R = benzyl", "rev-vdW-DF2": -3.53, "r²SCAN+rVV10": -3.82, "optB88-vdW": -3.8, "BEEF-vdW": -2.96}, {"member": "R = octyl", "rev-vdW-DF2": -3.69, "r²SCAN+rVV10": -3.99, "optB88-vdW": -4.07, "BEEF-vdW": -3.16}, {"member": "R = 1H,1H,2H,2H-perfluorodecyl", "rev-vdW-DF2": -3.5, "r²SCAN+rVV10": -3.92, "optB88-vdW": -4.14, "BEEF-vdW": -3.35}, {"member": "R = 11-aminoundecyl", "rev-vdW-DF2": -4.0, "r²SCAN+rVV10": -4.28, "optB88-vdW": -4.52, "BEEF-vdW": -3.46}, {"member": "R = 11-hydroxyundecyl", "rev-vdW-DF2": -3.92, "r²SCAN+rVV10": -4.24, "optB88-vdW": -4.41, "BEEF-vdW": -3.25}, {"member": "R = undec-10-enyl", "rev-vdW-DF2": -3.92, "r²SCAN+rVV10": -4.21, "optB88-vdW": -4.38, "BEEF-vdW": -3.35}, {"member": "R = undecyl", "rev-vdW-DF2": -3.96, "r²SCAN+rVV10": -4.25, "optB88-vdW": -4.43, "BEEF-vdW": -3.38}, {"member": "R = 12,12,12-trifluorododecyl", "rev-vdW-DF2": -4.03, "r²SCAN+rVV10": -4.33, "optB88-vdW": -4.58, "BEEF-vdW": -3.52}, {"member": "R = biphenyl-4-yl", "rev-vdW-DF2": -3.6, "r²SCAN+rVV10": -3.89, "optB88-vdW": -3.98, "BEEF-vdW": -3.12}, {"member": "R = dodecyl", "rev-vdW-DF2": -4.05, "r²SCAN+rVV10": -4.34, "optB88-vdW": -4.56, "BEEF-vdW": -3.45}, {"member": "R = octadecyl", "rev-vdW-DF2": -4.58, "r²SCAN+rVV10": -4.91, "optB88-vdW": -5.29, "BEEF-vdW": -3.81}], "agreement": {"margin": 0.1, "all methods": {"on_each_member's_sign": {"agree": 16, "disagree": 0}, "on_each_pair's_order": {"agree": 76, "disagree": 9, "too_close_to_tell": 35}}, "r²SCAN+rVV10 against rev-vdW-DF2": {"on_each_member's_sign": {"agree": 16, "disagree": 0}, "on_each_pair's_order": {"agree": 92, "disagree": 0, "too_close_to_tell": 28}, "mean_difference": -0.321, "mean_absolute_difference_as_percent_of_the_mean_size": 8.6, "mean_absolute_difference_in_changes_between_members_as_percent_of_their_mean_size": 12.3}, "optB88-vdW against rev-vdW-DF2": {"on_each_member's_sign": {"agree": 16, "disagree": 0}, "on_each_pair's_order": {"agree": 91, "disagree": 2, "too_close_to_tell": 27}, "mean_difference": -0.409, "mean_absolute_difference_as_percent_of_the_mean_size": 10.9, "mean_absolute_difference_in_changes_between_members_as_percent_of_their_mean_size": 46.5}, "BEEF-vdW against rev-vdW-DF2": {"on_each_member's_sign": {"agree": 16, "disagree": 0}, "on_each_pair's_order": {"agree": 78, "disagree": 4, "too_close_to_tell": 38}, "mean_difference": 0.526, "mean_absolute_difference_as_percent_of_the_mean_size": 14.0, "mean_absolute_difference_in_changes_between_members_as_percent_of_their_mean_size": 46.6}}}, {"quantity": "the change of work function, in eV", "methods_and_checks": ["Plane-wave PAW DFT in VASP 6.6.1, at 0 K with no vibrations. rev-vdW-DF2 relaxed the structures, and r²SCAN+rVV10, optB88-vdW and BEEF-vdW are single points on those. These calculations missed our marks against measured monolayers, as their changes of work function are off by 69 to 87%, mostly too negative, and their energies are unchecked. A second, harder search of 55 random layers found a packing over 0.1 eV lower for 3 of them, by up to 0.3 eV (16%). It moved their changes of work function, which depend strongly on the packing, by about 0.14 eV (12%) on average, and by up to 1.6 eV."], "members": [{"member": "R = ethyl", "rev-vdW-DF2": -2.87, "r²SCAN+rVV10": -3.07, "optB88-vdW": -2.85, "BEEF-vdW": -2.77}, {"member": "R = butyl", "rev-vdW-DF2": -2.41, "r²SCAN+rVV10": -2.59, "optB88-vdW": -2.38, "BEEF-vdW": -2.35}, {"member": "R = 1H,1H,2H,2H-perfluorohexyl", "rev-vdW-DF2": -0.38, "r²SCAN+rVV10": -0.57, "optB88-vdW": -0.35, "BEEF-vdW": -0.29}, {"member": "R = pentafluorophenyl", "rev-vdW-DF2": -0.99, "r²SCAN+rVV10": -1.26, "optB88-vdW": -0.94, "BEEF-vdW": -0.88}, {"member": "R = phenyl", "note": "A ring has leant over, and binds the metal through its own carbons, so its values are unlike an upright layer's, which in BEEF-vdW is often the lower.", "rev-vdW-DF2": -0.99, "r²SCAN+rVV10": -1.14, "optB88-vdW": -0.93, "BEEF-vdW": -0.88}, {"member": "R = benzyl", "rev-vdW-DF2": -2.21, "r²SCAN+rVV10": -2.39, "optB88-vdW": -2.19, "BEEF-vdW": -2.15}, {"member": "R = octyl", "rev-vdW-DF2": -2.35, "r²SCAN+rVV10": -2.53, "optB88-vdW": -2.33, "BEEF-vdW": -2.3}, {"member": "R = 1H,1H,2H,2H-perfluorodecyl", "rev-vdW-DF2": -1.66, "r²SCAN+rVV10": -1.86, "optB88-vdW": -1.62, "BEEF-vdW": -1.56}, {"member": "R = 11-aminoundecyl", "rev-vdW-DF2": -3.23, "r²SCAN+rVV10": -3.44, "optB88-vdW": -3.2, "BEEF-vdW": -3.08}, {"member": "R = 11-hydroxyundecyl", "rev-vdW-DF2": -2.33, "r²SCAN+rVV10": -2.53, "optB88-vdW": -2.31, "BEEF-vdW": -2.27}, {"member": "R = undec-10-enyl", "rev-vdW-DF2": -2.12, "r²SCAN+rVV10": -2.28, "optB88-vdW": -2.1, "BEEF-vdW": -2.06}, {"member": "R = undecyl", "rev-vdW-DF2": -2.36, "r²SCAN+rVV10": -2.54, "optB88-vdW": -2.34, "BEEF-vdW": -2.3}, {"member": "R = 12,12,12-trifluorododecyl", "rev-vdW-DF2": -0.89, "r²SCAN+rVV10": -1.07, "optB88-vdW": -0.86, "BEEF-vdW": -0.82}, {"member": "R = biphenyl-4-yl", "rev-vdW-DF2": -2.35, "r²SCAN+rVV10": -2.58, "optB88-vdW": -2.31, "BEEF-vdW": -2.27}, {"member": "R = dodecyl", "rev-vdW-DF2": -2.36, "r²SCAN+rVV10": -2.53, "optB88-vdW": -2.33, "BEEF-vdW": -2.3}, {"member": "R = octadecyl", "rev-vdW-DF2": -2.33, "r²SCAN+rVV10": -2.54, "optB88-vdW": -2.31, "BEEF-vdW": -2.29}], "agreement": {"margin": 0.3, "all methods": {"on_each_member's_sign": {"agree": 15, "disagree": 0, "too_close_to_tell": 1}, "on_each_pair's_order": {"agree": 81, "disagree": 0, "too_close_to_tell": 39}}, "r²SCAN+rVV10 against rev-vdW-DF2": {"on_each_member's_sign": {"agree": 16, "disagree": 0}, "on_each_pair's_order": {"agree": 81, "disagree": 0, "too_close_to_tell": 39}, "mean_difference": -0.193, "mean_absolute_difference_as_percent_of_the_mean_size": 9.7, "mean_absolute_difference_in_changes_between_members_as_percent_of_their_mean_size": 3.6}, "optB88-vdW against rev-vdW-DF2": {"on_each_member's_sign": {"agree": 16, "disagree": 0}, "on_each_pair's_order": {"agree": 81, "disagree": 0, "too_close_to_tell": 39}, "mean_difference": 0.03, "mean_absolute_difference_as_percent_of_the_mean_size": 1.5, "mean_absolute_difference_in_changes_between_members_as_percent_of_their_mean_size": 1.5}, "BEEF-vdW against rev-vdW-DF2": {"on_each_member's_sign": {"agree": 15, "disagree": 0, "too_close_to_tell": 1}, "on_each_pair's_order": {"agree": 81, "disagree": 0, "too_close_to_tell": 39}, "mean_difference": 0.0788, "mean_absolute_difference_as_percent_of_the_mean_size": 4.0, "mean_absolute_difference_in_changes_between_members_as_percent_of_their_mean_size": 3.7}}}]}